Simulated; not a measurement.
{"formula": "Ra3In2O5Cl2", "space_group": "I4/mmm", "property": "phonon spectrum", "method": {"name": "harmonic phonons by finite displacements in r²SCAN", "program": "The DFT code for the forces and phonopy 4.13 for the interpolation, with our own scripts for the force constants and sums", "known_error": "In our tests of r²SCAN on insulators without moments, the highest optical frequency at Γ, without any longitudinal shift, was typically 1.3% from the measured one (91 crystals) and the entropy at 298 K 1.2% (62), with nine in ten within about 6 and 4%, but one soft polar mode was 30% too low."}, "notes": ["The force constants are from frozen waves at 4 distinct wavevectors, on a superlattice that is at least 8 Å across.", "The LO–TO splitting is from Born charges and ε∞ found by perturbation theory with r²SCAN.", "The optical frequencies at Γ are without the shift of the longitudinal modes.", "On a superlattice under 10 Å across the displacements may be off by 5% or more, since it has few of the long waves on which they rest.", "The sums over the modes are given whether or not the crystal survives to each temperature, and leave out anharmonicity and thermal expansion.", "An instability between the calculated wavevectors could be missed, as could a weak one to a uniform strain.", "The Debye temperature is that of a Debye spectrum with the same mean frequency, and can lie far from the usual one, which rests on the sound waves.", "The dispersion's lines are in the reciprocal axes of the conventional cell, and run from Γ up to the wave that doubles the primitive cell. A point with * is interpolated, which is least sure for the lowest branches, and can make a real mode imaginary. At ζ = 0 the longitudinal modes have their shift for that direction. On a superlattice under 10 Å across, a low mode with * can be off by half or more, as one was in our test of HfVGe.", "Wavevectors q are in the reciprocal axes of the conventional cell.", "The vibrations are calculated without spin–orbit coupling, which can shift them with such heavy atoms.", "The remaining notes are on the crystal's structure and ground state.", "Nearly all the compounds of Ra from which the hull is built are copies of like elements' compounds, so a missing competing phase is likelier than usual.", "The gap of an oxide of Zn, Cd, In or tetravalent Sn in r²SCAN is often half the real one."], "structure": {"cell": {"a": 4.305, "c": 25.809}, "sites": [["Ra", "2a", 0, 0, 0], ["Ra", "4e", 0, 0, 0.1603], ["In", "4e", 0, 0, 0.4197], ["O", "2b", 0, 0, 0.5], ["O", "8g", 0, 0.5, 0.0913], ["Cl", "4e", 0, 0, 0.2954]], "relaxed_in": "r²SCAN", "starting_structure": "a guess, made by putting other elements into another crystal's structure, with its cell estimated from like compounds, by learned potentials and a fit to DFT's volumes"}, "values": {"has_imaginary_modes": false, "highest_frequency_cm-1": 712, "optical_frequencies_at_gamma_cm-1": [43, 43, 53, 53, 75, 77, 107, 107, 109, 116, 116, 133, 155, 155, 158, 166, 166, 166, 166, 184, 196, 209, 239, 239, 243, 243, 307, 386, 486, 486, 487, 487, 691], "highest_longitudinal_frequency_at_gamma_cm-1": 712, "frequencies_at_zone_boundary_cm-1": {"q = (0, 0, 1)": [18, 18, 32, 36, 36, 55, 55, 60, 96, 108, 108, 112, 116, 116, 155, 155, 159, 165, 165, 167, 167, 169, 186, 196, 209, 239, 239, 243, 243, 377, 386, 486, 486, 487, 487, 712], "q = (1/2, 0, 1/2)": [47, 53, 58, 66, 71, 72, 77, 77, 94, 115, 119, 129, 130, 131, 138, 158, 158, 163, 173, 180, 193, 193, 203, 231, 246, 256, 259, 264, 305, 318, 354, 487, 487, 487, 539, 679], "q = (1/2, 1/2, 0)": [47, 60, 60, 76, 77, 77, 79, 82, 83, 96, 99, 117, 127, 141, 145, 149, 156, 158, 171, 172, 207, 211, 211, 219, 219, 229, 229, 261, 263, 264, 264, 358, 373, 540, 590, 677]}, "dispersion_cm-1": {"(ζ, 0, 0)": {"ζ = 0": [0, 0, 0, 43, 43, 53, 58, 75, 77, 107, 109, 114, 116, 116, 133, 155, 158, 160, 166, 166, 166, 182, 184, 196, 209, 239, 243, 243, 307, 334, 386, 486, 487, 487, 545, 691], "ζ = 1/2*": [47, 53, 58, 66, 71, 72, 77, 77, 94, 115, 119, 127, 130, 135, 136, 158, 158, 164, 172, 181, 193, 193, 203, 231, 246, 256, 259, 264, 305, 318, 355, 487, 487, 487, 539, 679], "ζ = 1": [18, 18, 32, 36, 36, 55, 55, 60, 96, 108, 108, 112, 116, 116, 155, 155, 159, 165, 165, 167, 167, 169, 186, 196, 209, 239, 239, 243, 243, 377, 386, 486, 486, 487, 487, 712]}, "(ζ, ζ, 0)": {"ζ = 0": [0, 0, 0, 43, 43, 53, 58, 75, 77, 107, 109, 114, 116, 116, 133, 155, 158, 160, 166, 166, 166, 182, 184, 196, 209, 239, 243, 243, 307, 334, 386, 486, 487, 487, 545, 691], "ζ = 1/4*": [43, 47, 63, 66, 66, 67, 68, 75, 86, 119, 120, 121, 133, 144, 154, 158, 158, 168, 168, 170, 173, 186, 205, 205, 215, 222, 247, 260, 314, 333, 362, 410, 413, 529, 581, 684], "ζ = 1/2": [47, 60, 60, 76, 77, 77, 79, 82, 83, 96, 99, 117, 127, 141, 145, 149, 156, 158, 171, 172, 207, 211, 211, 219, 219, 229, 229, 261, 263, 264, 264, 358, 373, 540, 590, 677]}, "(0, 0, ζ)": {"ζ = 0": [0, 0, 0, 43, 43, 53, 53, 77, 90, 107, 107, 111, 116, 116, 155, 155, 158, 166, 166, 166, 166, 172, 184, 196, 209, 239, 239, 243, 243, 376, 386, 486, 486, 487, 487, 712], "ζ = 1/2*": [12, 12, 20, 40, 40, 54, 54, 69, 94, 107, 107, 111, 116, 116, 155, 155, 158, 165, 165, 166, 166, 171, 185, 196, 209, 239, 239, 243, 243, 376, 386, 486, 486, 487, 487, 712], "ζ = 1": [18, 18, 32, 36, 36, 55, 55, 60, 96, 108, 108, 112, 116, 116, 155, 155, 159, 165, 165, 167, 167, 169, 186, 196, 209, 239, 239, 243, 243, 377, 386, 486, 486, 487, 487, 712]}}, "density_of_states": {"bin_width_cm-1": 40, "percent_of_modes": [1, 21, 9, 16, 16, 9, 7, 3, 4, 3, 1, 2, 2, 2, 2, 0, 1, 2]}, "mean_frequency_cm-1": 209, "mean_frequency_by_element_cm-1": {"Ra": 77, "In": 173, "O": 327, "Cl": 148}, "debye_temperature_of_the_mean_frequency_K": 401, "widest_gap_cm-1": 87, "branch_groups": [{"branches": 35, "range_cm-1": [0, 590], "kinetic_energy_percent": {"O": 40, "Ra": 26, "Cl": 17, "In": 17}}, {"branches": 1, "range_cm-1": [677, 712], "kinetic_energy_percent": {"O": 96}}], "zero_point_energy_meV_per_atom": 38.9, "vibrational_free_energy_meV_per_atom": {"50 K": 38, "100 K": 34, "200 K": 15, "298 K": -14, "600 K": -143, "1000 K": -373}, "vibrational_entropy_J_per_K_mol_atoms": {"50 K": 4.2, "100 K": 11.8, "200 K": 23.9, "298 K": 32.4, "600 K": 48.8, "1000 K": 61.3}, "isochoric_heat_capacity_J_per_K_mol_atoms": {"50 K": 7.4, "100 K": 14.4, "200 K": 20.2, "298 K": 22.3, "600 K": 24.2, "1000 K": 24.7}, "isochoric_specific_heat_at_298_K_J_per_g_K": 0.253, "mean_on_site_force_constant_N_per_m": {"Ra": 99, "In": 250, "O": 125, "Cl": 48}, "rms_displacement_along_one_axis_at_298_K_Å": {"Ra": 0.092, "In": 0.072, "O": 0.108, "Cl": 0.115}, "rms_displacement_along_one_axis_at_0_K_Å": {"Ra": 0.034, "In": 0.033, "O": 0.065, "Cl": 0.059}, "rms_displacement_by_axis_at_298_K_Å": {"Ra": {"c": 0.099, "perpendicular to c": 0.089}, "In": {"c": 0.076, "perpendicular to c": 0.069}, "O": {"c": 0.116, "perpendicular to c": 0.103}, "Cl": {"c": 0.129, "perpendicular to c": 0.106}}}, "ground_state": {"method": "r²SCAN", "program": "dft", "energy_above_hull_meV_per_atom": 0, "magnetic_order": "none"}, "notes_on_the_results": {"notes": ["The zone's boundary is listed only where a wave doubles the cell. The softest mode there has 66% of its kinetic energy on Ra and 23% on In, and moves the atoms mostly perpendicular to c. Ra moves furthest."]}, "run_times": {"this_property": ["r²SCAN single point (12 atoms, 200 k-points): 37 s on 4 vCPUs (Intel Xeon).", "r²SCAN single point, 37 runs: from 36 s (12 atoms, 200 k-points) to 2.0 min (24 atoms, 100 k-points) on 16 vCPUs, summing to 48 min.", "r²SCAN DFPT permittivity and Born charges with their ground state (12 atoms, 100 k-points, 320-point k-mesh for the field's response in a reduced basis): 6.3 min on 16 vCPUs (Intel Xeon).", "phonopy, phonon spectrum and thermal properties from given force constants (12 atoms): 5 s on 4 vCPUs (AMD EPYC).", "phonopy, phonon density of states from given force constants (12 atoms): 3 s on 4 vCPUs (AMD EPYC).", "phonopy, phonon dispersion from given force constants (12 atoms): 2 s on 4 vCPUs (AMD EPYC).", "Together these used 15 vCPU-hours."]}}